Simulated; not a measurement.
{"property": "binding of a point defect to a dislocation", "host": "Ta", "host_structure": "bcc", "dislocation": "1/2⟨111⟩ screw dislocation", "burgers_vector": "1/2⟨111⟩, 2.84 Å long", "line": "⟨111⟩", "defect": "interstitial B", "series": ["Interstitials at the 1/2⟨111⟩ screw dislocation in Ta, by defect", "Interstitial B at the dislocations of Ta, by dislocation", "Interstitial B at the 1/2⟨111⟩ screw dislocation in bcc elements, by host"], "definition": "The defect's energy in the perfect crystal less that at its best place found at the core, each over the same cell without it, so that a positive value means attraction. The defect is defined by the atoms added and removed, and may take any shape.", "cell": "A periodic cell of 405 atoms, 8.5 Å long along the line, has two straight dislocations of opposite sign. Each lies 20 Å from the nearest other, and the cell was strained to cancel its mean normal stresses across the line, which leaves shear stresses of up to 0.2 GPa. One dislocation takes the defect.", "method": "Plane-wave PAW DFT in our DFT code, at 0 K, with no vibrations or spin–orbit coupling. Every run has a cutoff of 330 eV (the middle of its fade, and below the program's default for many elements), with our DFT code's larger frozen core for Ta, and Gaussian smearing of 0.25 eV. PBEsol relaxed the structures, at its own lattice. The values in r²SCAN and RPBE are single points on those, scaled to each one's own volume. Each supercell's energy follows our DFT code's search for lower electronic states, magnetic ones included. The reference is a perfect supercell of 216 atoms with the same length along the line. Forces are under 0.02 eV/Å, with the atoms over 11 Å across the line from the defect held, on a 1×1×2 k-mesh that is shifted by a quarter step. Half-shifted meshes of 2×2×7 and 3×3×7 in the two cells, run from the same moments with no new search, change PBEsol's binding by -0.03 eV, which is added to each method's value. They also decide between places within 0.08 eV.", "search": "At the core the learned potential PET-MAD made 79 relaxations, from unlike hollows and other places and from random leaps. DFT relaxed 2 structures: the lowest of those. The perfect crystal was searched likewise, with 1 in DFT.", "known_errors": "This kind of calculation narrowly missed its check against measurements. r²SCAN gave 9 of 13 bindings within a factor of 1.5 (median error 18%), while H in Al, N in Fe, O in Ta and Ag in Al were 36 to 70% too weak. Differences between like cases had 13 of 16 signs right, but a median error of 53%, where 50% was allowed. That covers only the hosts Al, Fe, Ni, Cu, Ag, Ta and W. In a test with embedded-atom potentials, this cell bound a vacancy 1% more strongly in W and 7% more strongly in Fe than a cell over twice as wide. In 5 DFT repeats, a line at least half as long again changed the binding by 0.015 eV (3%) on average. In 11 random cases, a search twice as wide and from another seed changed none by over 0.03 eV (3%). On nine bindings in Al, Cu, Mo and W, eight of them in smaller cells, r²SCAN in VASP differed by 0.012 eV (2%) on average, and by at most 0.035 eV (9%). On 27 in Al, Nb and Ta it differed by 0.029 eV (4%) on average, and most for Fe, whose moments differed too: by 0.12 eV (14%) in Ta, and by 0.23 eV in Nb, where our DFT code found no binding. In 58 tests of r²SCAN, PBEsol and RPBE on small cells, these settings gave forces within 0.5% of those at 600 eV with the default cores.", "binding_energy_eV": {"PBEsol": 0.69, "r²SCAN": 0.68, "RPBE": 0.65}, "agreement": "All find attraction. They span 0.04 eV, or 6% of their mean size.", "by_place": {"about": "PBEsol's binding at each unlike place that it relaxed, on the relaxations' mesh, plus the finer meshes' change of the best place's binding. So the other rows can be 0.1 eV off.", "columns": ["x from the core's middle (Å)", "y", "the clean site's volume (% over the crystal's)", "nearest atoms", "binding (eV)"], "rows": [[-1.5, 0.6, 1.8, "6 Ta at 2.26–2.30 Å", 0.69], [-0.2, 3.7, 1.2, "6 Ta at 2.13–2.27 Å", 0.49]]}, "structures_in_PBEsol": {"about": "Of the main states. Atoms are given in Å from the guest, with z along the line, and at the core y normal to {110}. The crystal's nearest neighbours are 2.84 Å apart. An interstitial's clean site is the six nearest atoms of the clean cell. A Löwdin charge depends on its basis, and suits only a comparison of the two places.", "clean_core": {"atoms_unlike_the_crystal's_by_common_neighbour_analysis_in_2.84_ang_of_line": {"other": 3}}, "at_the_core": {"ang_from_the_core's_middle": 1.7, "clean_site's_Voronoi_volume_percent_over_the_crystal's": 1.8, "nearest_atoms": "6 Ta at 2.26–2.30 Å", "host_atoms_that_moved_over_0.3_bonds": 3, "Lowdin_charge_e": -0.82, "moment_added_to_the_cell_muB": 0.0, "atoms": ["B 0.00 0.00 0.00", "Ta -0.01 -1.73 1.44", "Ta 1.47 0.87 -1.48", "Ta -1.49 0.87 -1.48", "Ta 1.44 0.85 1.56", "Ta -1.48 0.82 1.54", "Ta -0.03 -1.66 -1.59", "Ta 2.59 -1.51 -0.03", "Ta -0.02 3.03 0.05", "Ta -2.64 -1.52 -0.03", "Ta 2.67 -1.54 2.82", "Ta -0.01 3.11 -2.80", "Ta 4.09 0.81 -0.57", "Ta -2.70 -1.57 2.82", "Ta 2.73 3.15 0.63", "Ta 1.34 -3.96 0.53", "Ta 2.66 -1.55 -2.88", "Ta -1.36 -3.94 -0.65", "Ta -4.10 0.80 0.60", "Ta -2.76 3.15 -0.56", "Ta -2.70 -1.54 -2.88", "Ta -0.03 3.10 2.90"]}, "in_the_perfect_crystal": {"nearest_atoms": "6 Ta at 2.09–2.26 Å", "host_atoms_that_moved_over_0.3_bonds": 0, "Lowdin_charge_e": -0.8, "moment_added_to_the_cell_muB": 0.0, "atoms": ["B 0.00 0.00 0.00", "Ta -1.70 0.00 1.21", "Ta 1.70 0.00 -1.21", "Ta 1.32 0.00 1.82", "Ta -1.32 0.00 -1.82", "Ta 0.00 2.26 0.00", "Ta 0.00 -2.26 0.00", "Ta 0.03 2.32 -2.85", "Ta -0.03 -2.32 2.85", "Ta -0.02 2.32 2.85", "Ta 0.02 -2.32 -2.85", "Ta -2.70 2.32 -0.91", "Ta 2.70 -2.32 0.91", "Ta -2.70 -2.32 -0.91", "Ta 2.71 2.32 0.91", "Ta 1.37 0.00 -3.90", "Ta -1.37 0.00 3.90", "Ta -2.75 2.39 1.96", "Ta 2.75 -2.39 -1.96", "Ta 4.14 0.00 -0.01", "Ta -4.14 0.00 0.01", "Ta 2.76 2.40 -1.96", "Ta -2.76 -2.40 1.96"]}}, "run_times": ["PBEsol relaxation of the host alone in the dipole's cell, with a search for lower electronic states, in our DFT code (405 atoms): 93 s on one H100.", "a search of a defect's sites and shapes, with the learned potential PET-MAD, 2 runs (216 to 405 atoms): 156 to 353 s each on 16 vCPUs (Intel Xeon).", "PBEsol relaxation of the defect in the dipole's cell, with a search for lower electronic states, in our DFT code, 2 runs (406 atoms): 81 to 97 s each on one H100.", "PBEsol relaxation of the host after the guest has left, in the dipole's cell, with a search for lower electronic states, in our DFT code (405 atoms): 90 s on one H100.", "PBEsol single point of the host alone in the dipole's cell, on a finer mesh, in our DFT code (405 atoms): 29 s on one H200.", "PBEsol single point of the defect in the dipole's cell, on a finer mesh, in our DFT code (406 atoms): 29 s on one H100.", "r²SCAN single point of the defect in the dipole's cell, with a search for lower electronic states, in our DFT code (406 atoms): 121 s on one H100.", "r²SCAN single point of the host alone in the dipole's cell, with a search for lower electronic states, in our DFT code (405 atoms): 117 s on one H200.", "RPBE single point of the defect in the dipole's cell, with a search for lower electronic states, in our DFT code (406 atoms): 68 s on one H100.", "RPBE single point of the host alone in the dipole's cell, with a search for lower electronic states, in our DFT code (405 atoms): 63 s on one H200.", "PBEsol relaxation of the host alone in the perfect supercell, with a search for lower electronic states, in our DFT code (216 atoms): 680 s on 16 vCPUs (AMD EPYC).", "PBEsol relaxation of the defect in the perfect supercell, with a search for lower electronic states, in our DFT code (217 atoms): 1,266 s on 16 vCPUs (Intel Xeon).", "PBEsol single point of the host alone in the perfect supercell, on a finer mesh, in our DFT code (216 atoms): 20 s on one H200.", "PBEsol single point of the defect in the perfect supercell, on a finer mesh, in our DFT code (217 atoms): 20 s on one H100.", "r²SCAN single point of the defect in the perfect supercell, with a search for lower electronic states, in our DFT code (217 atoms): 1,385 s on 16 vCPUs (AMD EPYC).", "r²SCAN single point of the host alone in the perfect supercell, with a search for lower electronic states, in our DFT code (216 atoms): 1,587 s on 16 vCPUs (AMD EPYC).", "RPBE single point of the defect in the perfect supercell, with a search for lower electronic states, in our DFT code (217 atoms): 1,054 s on 16 vCPUs (Intel Xeon).", "RPBE single point of the host alone in the perfect supercell, with a search for lower electronic states, in our DFT code (216 atoms): 688 s on 16 vCPUs (AMD EPYC)."]}